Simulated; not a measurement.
{"series": "Reactions of MoO2Br2, by its Mo–O, at models of a dielectric's sites", "what_changes": "the site", "about": "These values are gathered from the members' own records, and the series may have further members that aren't given here. A pair of members is compared in the methods that have both. The methods disagree on it if two put it in opposite orders, each by more than any stated margin, and it's otherwise too close to tell if one is within that margin. Signs are counted likewise. A percentage is null where the mean size is within the margin. Agreement between methods doesn't show that they're right.", "quantities": [{"quantity": "the reaction's enthalpy at 298 K, in kJ/mol", "methods_and_checks": ["Single points in def2-TZVPD in PySCF, on ωB97X-D3(BJ) structures (or in a few cases ωB97X-V's) that the learned potential OrbMol-v2 proposed, with harmonic thermal terms. Each is one reaction of free molecules in the gas, which was listed by rule, and the pair may react faster in another way. Against measurements on small molecules, ωB97M-V missed three of our five marks. Its reaction enthalpies are off by 7 kJ/mol on average (8%) in 27 cases with no transition metal, which passed, and by 20 (24%) in 14 with one, which missed. Its 16 rates of abstraction are off threefold on average, which passed. Its 12 other rates are off twentyfold, and their changes between like cases by 106%, which missed. The worst are its only two of transition metals: Ti(NMe2)4 with NH3 is ten million times too slow, for no known reason, and Fe(CO)4 with H2, which changes spin, 20,000 times too fast. Its 20 activation energies are off by 7 kJ/mol (42%), which missed. In that order CCSD(T), which lacks that Ti case, is off by 6%, 16%, elevenfold, eightfold and 21%. Four more cases have no calculated rate. Nearly all the rates are of silanes and germanes, and none is of Mo, W, Ru, Rh or Ir, nor of an exchange between centres, a silylation, an addition to an oxo or a transfer of O. The second reactant is a small molecule that stands for one site of a surface, and its other groups only cap the bonds that would go on into the solid. It's free in the gas, so it lacks the solid's stiffness, crowding and neighbouring sites, and a cap that bends round and binds can set a value or a trend. Each molecule is taken as a monomer, though some dimerise, as many of Al's do. No site's model was checked against a measurement on a surface. So a small difference between two sites may be chance."], "members": [{"member": "a K centre, which is a threefold Si with an unpaired electron (silicon nitride, as Si(NH2)3): MoO2Br2 + Si(NH2)3 → MoOBr2 + Si(O)(NH2)3 (MoOBr2 as a triplet)", "note": "The pair has a bound form at -390 kJ/mol in ωB97M-V, far under both the free reactants and the products. Unless only a cap holds that, the molecule may stay on the site instead, or react in another way. Its own record has other doubts.", "ωB97M-V": 43.8, "PW6B95-D3(BJ)": 70.2, "PBE0-D3(BJ)": 77.6, "r²SCAN-D4": 112.5}, {"member": "a chloride (silica, as SiCl(OSiH3)3), at its Si–Cl: MoO2Br2 + SiCl(OSiH3)3 → MoO(OSi(OSiH3)3)Br2Cl", "note": "In the product the new group has bent back and binds the metal again (Mo–O 2.69 Å, order 0.14), which lowers its enthalpy and entropy. A surface may not allow that, unless it's by a neighbouring group of the site itself.", "ωB97M-V": -39.9, "PW6B95-D3(BJ)": -57.2, "PBE0-D3(BJ)": -44.7, "r²SCAN-D4": -42.8}, {"member": "a fluoride (silica, as SiF(OSiH3)3), at its Si–F: MoO2Br2 + SiF(OSiH3)3 → MoO(OSi(OSiH3)3)Br2F", "note": "Its own record has doubts.", "ωB97M-V": -6.9, "PW6B95-D3(BJ)": -14.6, "PBE0-D3(BJ)": -10.9, "r²SCAN-D4": -13.9}, {"member": "a geminal silanol (silica, as Si(OH)2(OSiH3)2), at its H–OSi(OH)(OSiH3)2: MoO2Br2 + Si(OH)2(OSiH3)2 → MoO(OSi(OH)(OSiH3)2)(OH)Br2", "ωB97M-V": -28.5, "PW6B95-D3(BJ)": -37.4, "PBE0-D3(BJ)": -33.5, "r²SCAN-D4": -34.1}, {"member": "a hydride (silica, as SiH(OSiH3)3), at its H–Si(OSiH3)3: MoO2Br2 + SiH(OSiH3)3 → Mo(OSi(OSiH3)3)(OH)Br2 (Mo(OSi(OSiH3)3)(OH)Br2 as a triplet)", "note": "In the product the new group has bent back and binds the metal again (Mo–O 2.27 Å, order 0.23), which lowers its enthalpy and entropy. A surface may not allow that, unless it's by a neighbouring group of the site itself. Its own record has other doubts.", "ωB97M-V": -161.2, "PW6B95-D3(BJ)": -140.7, "PBE0-D3(BJ)": -140.9, "r²SCAN-D4": -93.3}, {"member": "a hydride (silica, as SiH(OSiH3)3), at its Si–H: MoO2Br2 + SiH(OSiH3)3 → MoH(O)(OSi(OSiH3)3)Br2", "ωB97M-V": -97.2, "PW6B95-D3(BJ)": -97.3, "PBE0-D3(BJ)": -91.5, "r²SCAN-D4": -79.1}, {"member": "a hydride on nitride (silicon nitride, as SiH(NH2)3), at its Si–H: MoO2Br2 + SiH(NH2)3 → MoH(O)(OSi(NH2)3)Br2", "note": "In the product the new group has bent back and binds the metal again (Mo–N 2.53 Å, order 0.30), which lowers its enthalpy and entropy. A surface may not allow that, unless it's by a neighbouring group of the site itself.", "ωB97M-V": -118.3, "PW6B95-D3(BJ)": -113.1, "PBE0-D3(BJ)": -111.9, "r²SCAN-D4": -101.8}, {"member": "a hydroperoxide (silica, as Si(OOH)(OSiH3)3), at its H–OOSi(OSiH3)3: MoO2Br2 + Si(OOH)(OSiH3)3 → MoO(OOSi(OSiH3)3)(OH)Br2", "note": "In the product the new group has bent back and binds the metal again (Mo–O 2.11 Å, order 0.47; Mo–O 2.47 Å, order 0.17), which lowers its enthalpy and entropy. A surface may not allow that, unless it's by a neighbouring group of the site itself.", "ωB97M-V": -26.6, "PW6B95-D3(BJ)": -32.6, "PBE0-D3(BJ)": -19.0, "r²SCAN-D4": -28.7}, {"member": "a lone silanol (silica, as Si(OH)(OSiH3)3), at its H–OSi(OSiH3)3: MoO2Br2 + Si(OH)(OSiH3)3 → MoO(OSi(OSiH3)3)(OH)Br2", "ωB97M-V": -29.1, "PW6B95-D3(BJ)": -39.1, "PBE0-D3(BJ)": -33.4, "r²SCAN-D4": -32.4}, {"member": "a lone silanol, in its smallest model (silica, as SiH3OH), at its H–OSiH3: MoO2Br2 + SiH3OH → MoO(OSiH3)(OH)Br2", "ωB97M-V": -17.0, "PW6B95-D3(BJ)": -18.5, "PBE0-D3(BJ)": -20.4, "r²SCAN-D4": -26.1}, {"member": "a methoxy group (silica, as Si(OCH3)(OSiH3)3), at its Si–OCH3: MoO2Br2 + Si(OCH3)(OSiH3)3 → MoO(OSi(OSiH3)3)(CH3O)Br2", "note": "Its own record has doubts.", "ωB97M-V": -56.5, "PW6B95-D3(BJ)": -68.1, "PBE0-D3(BJ)": -61.6, "r²SCAN-D4": -62.1}, {"member": "a methyl (a low-k SiOCH, as Si(CH3)(OSiH3)3), at its Si–CH3: MoO2Br2 + Si(CH3)(OSiH3)3 → MoO(OSi(OSiH3)3)(CH3)Br2", "ωB97M-V": -37.8, "PW6B95-D3(BJ)": -42.3, "PBE0-D3(BJ)": -33.5, "r²SCAN-D4": -24.6}, {"member": "a pair of neighbouring silanols (silica, as HOSiH2OSiH2OH), at its H–OSiH2OSiH2OH: MoO2Br2 + HOSiH2OSiH2OH → MoO(OSiH2OSiH2OH)(OH)Br2", "note": "In the product the new group has bent back and binds the metal again (Mo–O 2.55 Å, order 0.22), which lowers its enthalpy and entropy. A surface may not allow that, unless it's by a neighbouring group of the site itself.", "ωB97M-V": -50.7, "PW6B95-D3(BJ)": -54.0, "PBE0-D3(BJ)": -48.2, "r²SCAN-D4": -50.8}, {"member": "a phenolic hydroxyl (an oxidised carbon mask, or a resist, as C6H5OH), at its H–OC6H5: MoO2Br2 + C6H5OH → MoO(OC6H5)(OH)Br2", "ωB97M-V": -17.9, "PW6B95-D3(BJ)": -27.3, "PBE0-D3(BJ)": -28.9, "r²SCAN-D4": -37.7}, {"member": "a silanol beside a fluoride (silica, as SiF(OH)(OSiH3)2), at its H–OSiF(OSiH3)2: MoO2Br2 + SiF(OH)(OSiH3)2 → MoO(OSiF(OSiH3)2)(OH)Br2", "ωB97M-V": -21.5, "PW6B95-D3(BJ)": -30.5, "PBE0-D3(BJ)": -24.8, "r²SCAN-D4": -25.6}, {"member": "a silanol beside a methyl (a low-k SiOCH, as Si(OH)(CH3)(OSiH3)2), at its H–OSi(CH3)(OSiH3)2: MoO2Br2 + Si(OH)(CH3)(OSiH3)2 → MoO(OSi(CH3)(OSiH3)2)(OH)Br2", "note": "In the product the new group has bent back and binds the metal again (Mo–O 2.71 Å, order 0.13), which lowers its enthalpy and entropy. A surface may not allow that, unless it's by a neighbouring group of the site itself.", "ωB97M-V": -30.0, "PW6B95-D3(BJ)": -37.8, "PBE0-D3(BJ)": -30.5, "r²SCAN-D4": -30.9}, {"member": "a silanol on nitride (silicon nitride, as Si(OH)(NH2)3), at its H–OSi(NH2)3: MoO2Br2 + Si(OH)(NH2)3 → MoO(OSi(NH2)3)(OH)Br2", "note": "In the product the new group has bent back and binds the metal again (Mo–N 2.50 Å, order 0.30), which lowers its enthalpy and entropy. A surface may not allow that, unless it's by a neighbouring group of the site itself. Its own record has other doubts.", "ωB97M-V": -52.6, "PW6B95-D3(BJ)": -54.4, "PBE0-D3(BJ)": -53.1, "r²SCAN-D4": -55.7}, {"member": "a silazane ring of two Si (silicon nitride, as cyclo[NHSiH2NHSiH2]), at its H–cyclo[NSiH2NHSiH2]: MoO2Br2 + cyclo[NHSiH2NHSiH2] → MoO(cyclo[NSiH2NHSiH2])(OH)Br2", "note": "Its own record has doubts.", "ωB97M-V": -0.6, "PW6B95-D3(BJ)": -6.2, "PBE0-D3(BJ)": -10.4, "r²SCAN-D4": -5.4}, {"member": "an E′ centre, which is a threefold Si with an unpaired electron (silica, as Si(OSiH3)3): MoO2Br2 + Si(OSiH3)3 → MoOBr2 + Si(O)(OSiH3)3 (MoOBr2 as a triplet)", "note": "The pair has a bound form at -352 kJ/mol in ωB97M-V, far under both the free reactants and the products. Unless only a cap holds that, the molecule may stay on the site instead, or react in another way. Its own record has other doubts.", "ωB97M-V": 53.2, "PW6B95-D3(BJ)": 82.8, "PBE0-D3(BJ)": 88.2, "r²SCAN-D4": 129.3}, {"member": "an amino group (silicon nitride, as Si(NH2)4), at its H–NHSi(NH2)3: MoO2Br2 + Si(NH2)4 → MoO(NHSi(NH2)3)(OH)Br2", "note": "In the product the new group has bent back and binds the metal again (Mo–N 2.48 Å, order 0.34), which lowers its enthalpy and entropy. A surface may not allow that, unless it's by a neighbouring group of the site itself.", "ωB97M-V": -36.5, "PW6B95-D3(BJ)": -38.1, "PBE0-D3(BJ)": -38.7, "r²SCAN-D4": -32.3}, {"member": "an amino group (silicon nitride, as Si(NH2)4), at its Si–NH2: MoO2Br2 + Si(NH2)4 → MoO(OSi(NH2)3)(NH2)Br2", "note": "In the product the new group has bent back and binds the metal again (Mo–N 2.50 Å, order 0.32), which lowers its enthalpy and entropy. A surface may not allow that, unless it's by a neighbouring group of the site itself. Its own record has other doubts.", "ωB97M-V": -82.1, "PW6B95-D3(BJ)": -84.5, "PBE0-D3(BJ)": -81.9, "r²SCAN-D4": -81.3}, {"member": "an amino group on oxide (silicon oxynitride, as Si(NH2)(OSiH3)3), at its H–NHSi(OSiH3)3: MoO2Br2 + Si(NH2)(OSiH3)3 → MoO(NHSi(OSiH3)3)(OH)Br2", "note": "In the product the new group has bent back and binds the metal again (Mo–O 2.49 Å, order 0.16), which lowers its enthalpy and entropy. A surface may not allow that, unless it's by a neighbouring group of the site itself.", "ωB97M-V": -5.7, "PW6B95-D3(BJ)": -16.7, "PBE0-D3(BJ)": -7.7, "r²SCAN-D4": -0.1}, {"member": "an amino group on oxide (silicon oxynitride, as Si(NH2)(OSiH3)3), at its Si–NH2: MoO2Br2 + Si(NH2)(OSiH3)3 → MoO(OSi(OSiH3)3)(NH2)Br2", "note": "In the product the new group has bent back and binds the metal again (Mo–O 2.63 Å, order 0.15), which lowers its enthalpy and entropy. A surface may not allow that, unless it's by a neighbouring group of the site itself.", "ωB97M-V": -50.8, "PW6B95-D3(BJ)": -60.6, "PBE0-D3(BJ)": -50.3, "r²SCAN-D4": -46.1}, {"member": "an imide bridge (silicon nitride, as SiH3NHSiH3), at its H–N(SiH3)2: MoO2Br2 + SiH3NHSiH3 → MoO(N(SiH3)2)(OH)Br2", "ωB97M-V": 9.4, "PW6B95-D3(BJ)": 3.7, "PBE0-D3(BJ)": 1.0, "r²SCAN-D4": 5.4}, {"member": "an oxygen vacancy, which is an Si–Si bond (silica, as Si(OH)3(Si(OH)3)), at its Si–Si(OH)3: MoO2Br2 + Si(OH)3(Si(OH)3) → Mo(OSi(OH)3)2Br2 (Mo(OSi(OH)3)2Br2 as a triplet)", "note": "In the product the new group has bent back and binds the metal again (Mo–O 2.28 Å, order 0.31), which lowers its enthalpy and entropy. A surface may not allow that, unless it's by a neighbouring group of the site itself.", "ωB97M-V": -333.1, "PW6B95-D3(BJ)": -303.9, "PBE0-D3(BJ)": -294.8, "r²SCAN-D4": -263.0}, {"member": "boron's hydroxyl (silica, as B(OH)(OSiH3)2), at its H–OB(OSiH3)2: MoO2Br2 + B(OH)(OSiH3)2 → MoO(OB(OSiH3)2)(OH)Br2", "note": "Its own record has doubts.", "ωB97M-V": 0.7, "PW6B95-D3(BJ)": -5.7, "PBE0-D3(BJ)": -3.1, "r²SCAN-D4": -6.3}], "agreement": {"margin": 4.0, "all methods": {"on_each_member's_sign": {"agree": 22, "disagree": 0, "too_close_to_tell": 4}, "on_each_pair's_order": {"agree": 279, "disagree": 16, "too_close_to_tell": 30}}, "PW6B95-D3(BJ) against ωB97M-V": {"on_each_member's_sign": {"agree": 23, "disagree": 0, "too_close_to_tell": 3}, "on_each_pair's_order": {"agree": 298, "disagree": 0, "too_close_to_tell": 27}, "mean_difference": -1.17, "mean_absolute_difference_as_percent_of_the_mean_size": 17.9, "mean_absolute_difference_in_changes_between_members_as_percent_of_their_mean_size": 18.5}, "PBE0-D3(BJ) against ωB97M-V": {"on_each_member's_sign": {"agree": 23, "disagree": 0, "too_close_to_tell": 3}, "on_each_pair's_order": {"agree": 298, "disagree": 2, "too_close_to_tell": 25}, "mean_difference": 3.33, "mean_absolute_difference_as_percent_of_the_mean_size": 15.8, "mean_absolute_difference_in_changes_between_members_as_percent_of_their_mean_size": 19.3}, "r²SCAN-D4 against ωB97M-V": {"on_each_member's_sign": {"agree": 23, "disagree": 0, "too_close_to_tell": 3}, "on_each_pair's_order": {"agree": 284, "disagree": 12, "too_close_to_tell": 29}, "mean_difference": 10.2, "mean_absolute_difference_as_percent_of_the_mean_size": 30.2, "mean_absolute_difference_in_changes_between_members_as_percent_of_their_mean_size": 37.6}}}, {"quantity": "the enthalpy of the fastest path's highest saddle over the free reactants at 298 K, in kJ/mol", "methods_and_checks": ["Single points in def2-TZVPD in PySCF, on ωB97X-D3(BJ) structures (or in a few cases ωB97X-V's) that the learned potential OrbMol-v2 proposed, with harmonic thermal terms. Each is one reaction of free molecules in the gas, which was listed by rule, and the pair may react faster in another way. Against measurements on small molecules, ωB97M-V missed three of our five marks. Its reaction enthalpies are off by 7 kJ/mol on average (8%) in 27 cases with no transition metal, which passed, and by 20 (24%) in 14 with one, which missed. Its 16 rates of abstraction are off threefold on average, which passed. Its 12 other rates are off twentyfold, and their changes between like cases by 106%, which missed. The worst are its only two of transition metals: Ti(NMe2)4 with NH3 is ten million times too slow, for no known reason, and Fe(CO)4 with H2, which changes spin, 20,000 times too fast. Its 20 activation energies are off by 7 kJ/mol (42%), which missed. In that order CCSD(T), which lacks that Ti case, is off by 6%, 16%, elevenfold, eightfold and 21%. Four more cases have no calculated rate. Nearly all the rates are of silanes and germanes, and none is of Mo, W, Ru, Rh or Ir, nor of an exchange between centres, a silylation, an addition to an oxo or a transfer of O. The second reactant is a small molecule that stands for one site of a surface, and its other groups only cap the bonds that would go on into the solid. It's free in the gas, so it lacks the solid's stiffness, crowding and neighbouring sites, and a cap that bends round and binds can set a value or a trend. Each molecule is taken as a monomer, though some dimerise, as many of Al's do. No site's model was checked against a measurement on a surface. So a small difference between two sites may be chance."], "members": [{"member": "a chloride (silica, as SiCl(OSiH3)3), at its Si–Cl: MoO2Br2 + SiCl(OSiH3)3 → MoO(OSi(OSiH3)3)Br2Cl", "note": "The highest saddle is also held by another of the model's groups (Mo–H 2.53 Å, order 0.13). Unless that is a neighbouring group of the site itself, a surface may not offer it, so the saddle may lie too low.", "ωB97M-V": 74.3, "PW6B95-D3(BJ)": 53.8, "PBE0-D3(BJ)": 63.7, "r²SCAN-D4": 66.0}, {"member": "a fluoride (silica, as SiF(OSiH3)3), at its Si–F: MoO2Br2 + SiF(OSiH3)3 → MoO(OSi(OSiH3)3)Br2F", "note": "Its own record has doubts.", "ωB97M-V": 79.2, "PW6B95-D3(BJ)": 73.1, "PBE0-D3(BJ)": 79.8, "r²SCAN-D4": 72.8}, {"member": "a geminal silanol (silica, as Si(OH)2(OSiH3)2), at its H–OSi(OH)(OSiH3)2: MoO2Br2 + Si(OH)2(OSiH3)2 → MoO(OSi(OH)(OSiH3)2)(OH)Br2", "ωB97M-V": 60.8, "PW6B95-D3(BJ)": 48.9, "PBE0-D3(BJ)": 49.9, "r²SCAN-D4": 44.8}, {"member": "a hydride (silica, as SiH(OSiH3)3), at its H–Si(OSiH3)3: MoO2Br2 + SiH(OSiH3)3 → Mo(OSi(OSiH3)3)(OH)Br2 (Mo(OSi(OSiH3)3)(OH)Br2 as a triplet)", "note": "Its own record has doubts.", "ωB97M-V": 183.0, "PW6B95-D3(BJ)": 164.2, "PBE0-D3(BJ)": 156.4, "r²SCAN-D4": 152.8}, {"member": "a hydride (silica, as SiH(OSiH3)3), at its Si–H: MoO2Br2 + SiH(OSiH3)3 → MoH(O)(OSi(OSiH3)3)Br2", "ωB97M-V": 64.8, "PW6B95-D3(BJ)": 53.1, "PBE0-D3(BJ)": 51.8, "r²SCAN-D4": 56.5}, {"member": "a hydride on nitride (silicon nitride, as SiH(NH2)3), at its Si–H: MoO2Br2 + SiH(NH2)3 → MoH(O)(OSi(NH2)3)Br2", "note": "The highest saddle is also held by another of the model's groups (Mo–N 2.58 Å, order 0.23). Unless that is a neighbouring group of the site itself, a surface may not offer it, so the saddle may lie too low.", "ωB97M-V": 17.9, "PW6B95-D3(BJ)": 6.7, "PBE0-D3(BJ)": 9.3, "r²SCAN-D4": 11.2}, {"member": "a hydroperoxide (silica, as Si(OOH)(OSiH3)3), at its H–OOSi(OSiH3)3: MoO2Br2 + Si(OOH)(OSiH3)3 → MoO(OOSi(OSiH3)3)(OH)Br2", "note": "The highest saddle is also held by another of the model's groups (Mo–O 2.32 Å, order 0.20). Unless that is a neighbouring group of the site itself, a surface may not offer it, so the saddle may lie too low.", "ωB97M-V": 60.4, "PW6B95-D3(BJ)": 48.1, "PBE0-D3(BJ)": 48.8, "r²SCAN-D4": 36.6}, {"member": "a lone silanol (silica, as Si(OH)(OSiH3)3), at its H–OSi(OSiH3)3: MoO2Br2 + Si(OH)(OSiH3)3 → MoO(OSi(OSiH3)3)(OH)Br2", "ωB97M-V": 60.4, "PW6B95-D3(BJ)": 46.8, "PBE0-D3(BJ)": 49.1, "r²SCAN-D4": 46.1}, {"member": "a lone silanol, in its smallest model (silica, as SiH3OH), at its H–OSiH3: MoO2Br2 + SiH3OH → MoO(OSiH3)(OH)Br2", "ωB97M-V": 66.4, "PW6B95-D3(BJ)": 60.2, "PBE0-D3(BJ)": 55.1, "r²SCAN-D4": 47.6}, {"member": "a methoxy group (silica, as Si(OCH3)(OSiH3)3), at its Si–OCH3: MoO2Br2 + Si(OCH3)(OSiH3)3 → MoO(OSi(OSiH3)3)(CH3O)Br2", "note": "Its own record has doubts.", "ωB97M-V": 37.1, "PW6B95-D3(BJ)": 26.6, "PBE0-D3(BJ)": 31.3, "r²SCAN-D4": 28.8}, {"member": "a methyl (a low-k SiOCH, as Si(CH3)(OSiH3)3), at its Si–CH3: MoO2Br2 + Si(CH3)(OSiH3)3 → MoO(OSi(OSiH3)3)(CH3)Br2", "note": "The highest saddle is also held by another of the model's groups (Mo–O 2.52 Å, order 0.15). Unless that is a neighbouring group of the site itself, a surface may not offer it, so the saddle may lie too low.", "ωB97M-V": 129.8, "PW6B95-D3(BJ)": 116.2, "PBE0-D3(BJ)": 124.0, "r²SCAN-D4": 126.0}, {"member": "a pair of neighbouring silanols (silica, as HOSiH2OSiH2OH), at its H–OSiH2OSiH2OH, by way of its other OH: MoO2Br2 + HOSiH2OSiH2OH → MoO(OSiH2OSiH2OH)(OH)Br2", "note": "Only paths on which the neighbouring OH passes the proton on were sought here, and the direct one may be lower.", "ωB97M-V": 39.6, "PW6B95-D3(BJ)": 40.3, "PBE0-D3(BJ)": 29.3, "r²SCAN-D4": 25.4}, {"member": "a pair of neighbouring silanols (silica, as HOSiH2OSiH2OH), at its H–OSiH2OSiH2OH: MoO2Br2 + HOSiH2OSiH2OH → MoO(OSiH2OSiH2OH)(OH)Br2", "note": "The proton passes straight from the first OH. The highest saddle is also held by another of the model's groups (Mo–O 2.48 Å, order 0.22). Unless that is a neighbouring group of the site itself, a surface may not offer it, so the saddle may lie too low.", "ωB97M-V": 35.1, "PW6B95-D3(BJ)": 27.0, "PBE0-D3(BJ)": 29.7, "r²SCAN-D4": 21.7}, {"member": "a phenolic hydroxyl (an oxidised carbon mask, or a resist, as C6H5OH), at its H–OC6H5: MoO2Br2 + C6H5OH → MoO(OC6H5)(OH)Br2", "ωB97M-V": 76.7, "PW6B95-D3(BJ)": 70.6, "PBE0-D3(BJ)": 63.8, "r²SCAN-D4": 54.9}, {"member": "a silanol beside a fluoride (silica, as SiF(OH)(OSiH3)2), at its H–OSiF(OSiH3)2: MoO2Br2 + SiF(OH)(OSiH3)2 → MoO(OSiF(OSiH3)2)(OH)Br2", "ωB97M-V": 62.3, "PW6B95-D3(BJ)": 50.0, "PBE0-D3(BJ)": 51.7, "r²SCAN-D4": 47.6}, {"member": "a silanol beside a methyl (a low-k SiOCH, as Si(OH)(CH3)(OSiH3)2), at its H–OSi(CH3)(OSiH3)2: MoO2Br2 + Si(OH)(CH3)(OSiH3)2 → MoO(OSi(CH3)(OSiH3)2)(OH)Br2", "ωB97M-V": 61.5, "PW6B95-D3(BJ)": 49.7, "PBE0-D3(BJ)": 49.9, "r²SCAN-D4": 45.9}, {"member": "a silanol on nitride (silicon nitride, as Si(OH)(NH2)3), at its H–OSi(NH2)3: MoO2Br2 + Si(OH)(NH2)3 → MoO(OSi(NH2)3)(OH)Br2", "note": "The highest saddle is also held by another of the model's groups (Mo–N 2.20 Å, order 0.62). Unless that is a neighbouring group of the site itself, a surface may not offer it, so the saddle may lie too low. Its own record has other doubts.", "ωB97M-V": 8.8, "PW6B95-D3(BJ)": 9.9, "PBE0-D3(BJ)": 7.6, "r²SCAN-D4": 3.8}, {"member": "a silazane ring of two Si (silicon nitride, as cyclo[NHSiH2NHSiH2]), at its H–cyclo[NSiH2NHSiH2]: MoO2Br2 + cyclo[NHSiH2NHSiH2] → MoO(cyclo[NSiH2NHSiH2])(OH)Br2", "note": "Its own record has doubts.", "ωB97M-V": 99.6, "PW6B95-D3(BJ)": 91.5, "PBE0-D3(BJ)": 82.0, "r²SCAN-D4": 83.9}, {"member": "an E′ centre, which is a threefold Si with an unpaired electron (silica, as Si(OSiH3)3): MoO2Br2 + Si(OSiH3)3 → MoOBr2 + Si(O)(OSiH3)3 (MoOBr2 as a triplet)", "note": "Its path has no saddle, so no barrier was found beyond the reaction's own enthalpy. Its own record has doubts."}, {"member": "an amino group (silicon nitride, as Si(NH2)4), at its H–NHSi(NH2)3: MoO2Br2 + Si(NH2)4 → MoO(NHSi(NH2)3)(OH)Br2", "note": "The highest saddle is also held by another of the model's groups (Mo–N 2.45 Å, order 0.35). Unless that is a neighbouring group of the site itself, a surface may not offer it, so the saddle may lie too low.", "ωB97M-V": 55.5, "PW6B95-D3(BJ)": 50.0, "PBE0-D3(BJ)": 44.4, "r²SCAN-D4": 44.5}, {"member": "an amino group (silicon nitride, as Si(NH2)4), at its Si–NH2: MoO2Br2 + Si(NH2)4 → MoO(OSi(NH2)3)(NH2)Br2", "note": "The highest saddle is also held by another of the model's groups (Mo–N 2.45 Å, order 0.37). Unless that is a neighbouring group of the site itself, a surface may not offer it, so the saddle may lie too low. Its own record has other doubts.", "ωB97M-V": -12.3, "PW6B95-D3(BJ)": -21.2, "PBE0-D3(BJ)": -15.1, "r²SCAN-D4": -15.4}, {"member": "an amino group on oxide (silicon oxynitride, as Si(NH2)(OSiH3)3), at its H–NHSi(OSiH3)3: MoO2Br2 + Si(NH2)(OSiH3)3 → MoO(NHSi(OSiH3)3)(OH)Br2", "note": "The highest saddle is also held by another of the model's groups (Mo–O 2.54 Å, order 0.16). Unless that is a neighbouring group of the site itself, a surface may not offer it, so the saddle may lie too low.", "ωB97M-V": 81.7, "PW6B95-D3(BJ)": 69.6, "PBE0-D3(BJ)": 70.6, "r²SCAN-D4": 73.0}, {"member": "an amino group on oxide (silicon oxynitride, as Si(NH2)(OSiH3)3), at its Si–NH2: MoO2Br2 + Si(NH2)(OSiH3)3 → MoO(OSi(OSiH3)3)(NH2)Br2", "note": "The highest saddle is also held by another of the model's groups (Mo–O 2.52 Å, order 0.18). Unless that is a neighbouring group of the site itself, a surface may not offer it, so the saddle may lie too low.", "ωB97M-V": 9.3, "PW6B95-D3(BJ)": -8.0, "PBE0-D3(BJ)": 2.5, "r²SCAN-D4": 7.9}, {"member": "an imide bridge (silicon nitride, as SiH3NHSiH3), at its H–N(SiH3)2: MoO2Br2 + SiH3NHSiH3 → MoO(N(SiH3)2)(OH)Br2", "ωB97M-V": 102.0, "PW6B95-D3(BJ)": 93.0, "PBE0-D3(BJ)": 84.5, "r²SCAN-D4": 85.1}, {"member": "boron's hydroxyl (silica, as B(OH)(OSiH3)2), at its H–OB(OSiH3)2: MoO2Br2 + B(OH)(OSiH3)2 → MoO(OB(OSiH3)2)(OH)Br2", "note": "Its own record has doubts.", "ωB97M-V": 84.7, "PW6B95-D3(BJ)": 81.9, "PBE0-D3(BJ)": 76.9, "r²SCAN-D4": 69.8}], "agreement": {"margin": 4.0, "all methods": {"on_each_member's_sign": {"agree": 22, "disagree": 1, "too_close_to_tell": 1}, "on_each_pair's_order": {"agree": 229, "disagree": 5, "too_close_to_tell": 42}}, "PW6B95-D3(BJ) against ωB97M-V": {"on_each_member's_sign": {"agree": 23, "disagree": 1}, "on_each_pair's_order": {"agree": 242, "disagree": 1, "too_close_to_tell": 33}, "mean_difference": -9.86, "mean_absolute_difference_as_percent_of_the_mean_size": 15.4, "mean_absolute_difference_in_changes_between_members_as_percent_of_their_mean_size": 13.6}, "PBE0-D3(BJ) against ωB97M-V": {"on_each_member's_sign": {"agree": 23, "disagree": 0, "too_close_to_tell": 1}, "on_each_pair's_order": {"agree": 247, "disagree": 0, "too_close_to_tell": 29}, "mean_difference": -10.1, "mean_absolute_difference_as_percent_of_the_mean_size": 15.5, "mean_absolute_difference_in_changes_between_members_as_percent_of_their_mean_size": 13.6}, "r²SCAN-D4 against ωB97M-V": {"on_each_member's_sign": {"agree": 23, "disagree": 0, "too_close_to_tell": 1}, "on_each_pair's_order": {"agree": 239, "disagree": 1, "too_close_to_tell": 36}, "mean_difference": -12.6, "mean_absolute_difference_as_percent_of_the_mean_size": 19.3, "mean_absolute_difference_in_changes_between_members_as_percent_of_their_mean_size": 17.8}}}]}